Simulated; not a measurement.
{"formula": "ScTaRh6", "space_group": "Fm-3m", "property": "plasma frequency and Fermi velocity", "method": {"name": "r²SCAN", "program": "The DFT code and BoltzTraP2 26.3.1", "known_error": "In our tests on 28 metals, its plasma frequencies missed the measured ones by 13% in the median and were mostly too high, most of all in the magnets Fe and FeSn, at 1.7 and 2.6 times the measured."}, "notes": ["BoltzTraP2 interpolated the bands from 165 irreducible k-points. The sums over the Fermi surface are at 300 K, without spin–orbit coupling. The plasma frequency is Drude's, unscreened. All electrons are taken to have one mean free path λ, which isn't calculated. Correlations that make electrons heavier are left out."], "values": {"plasma_frequency_eV": 6.05, "rms_fermi_velocity_1e5_m_per_s": 6.03, "resistivity_times_mean_free_path_1e-16_ohm_m2": 8.6}, "structure": {"cell": {"a": 7.753}, "sites": [["Sc", "4a", 0, 0, 0], ["Ta", "4b", 0.5, 0.5, 0.5], ["Rh", "24d", 0, 0.25, 0.25]], "relaxed_in": "r²SCAN", "starting_structure": "a guess, made by putting other elements into another crystal's structure, and relaxing or resizing it with learned potentials"}, "ground_state": {"method": "r²SCAN", "program": "dft", "energy_above_hull_meV_per_atom": 0, "magnetic_order": "none"}, "notes_on_the_results": {"notes": ["On their own k-mesh, these sums have 0.56 states per eV and atom at the Fermi level."]}, "run_times": {"this_property": ["r²SCAN single point with band energies, 3 runs (8 atoms, 7×7×7 k-mesh): from 9 s (bands at 35 k-points) to 16 s (bands at 165 k-points) on 4 vCPUs (AMD EPYC), summing to 37 s.", "r²SCAN single point with band energies, 2 runs (8 atoms, 7×7×7 k-mesh, bands at 320 k-points): 10 to 11 s each on 16 vCPUs (AMD EPYC).", "BoltzTraP2, band interpolation and Boltzmann transport, 3 runs (8 atoms, 12 bands): from 11 s (35 irreducible k-points) to 13 s (165 irreducible k-points) on 4 vCPUs (Intel Xeon), summing to 36 s.", "Together these used 10 vCPU-minutes."]}}